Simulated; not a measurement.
{"formula": "La5Sn2Sb", "space_group": "I4/mcm", "property": "Bader charges", "method": {"name": "r²SCAN, with Bader's analysis of the density", "program": "our DFT code", "known_error": "In our tests on over 100 crystals, our DFT code's and VASP's mean charges of an element differed by 0.01 e in the median, and by about 0.3 e at most, in perchlorates, where our DFT code's match a calculation with all the electrons."}, "notes": ["Sites are numbered by element in the order of the structure's list, and are given only where an element's atoms differ by 0.05 e or more.", "A Bader charge is not an oxidation state: in a salt it's usually smaller, and in an alloy it also counts how the atoms share the space.", "Our own script averages the atoms' charges, and gives any maximum of the density on a bond between two like atoms of a non-metal or metalloid to those atoms.", "Electrons between the atoms, as in an electride, count as an atom's unless the density has a maximum there.", "The values leave out spin–orbit coupling.", "The remaining notes are on the crystal's structure and ground state.", "r²SCAN can give a metal moments that are too large, or that the real one lacks, and can choose the wrong order."], "structure": {"cell": {"a": 8.581, "c": 14.556}, "sites": [["La", "4c", 0, 0, 0], ["La", "16l", 0.1615, 0.6615, 0.1491], ["Sn", "8h", 0.3628, 0.8628, 0], ["Sb", "4a", 0, 0, 0.25]], "relaxed_in": "r²SCAN", "starting_structure": "a guess, made by putting other elements into a known structure and scaling its cell"}, "values": {"mean_charges_e": {"La": 1.07, "Sn": -1.72, "Sb": -1.88}, "charges_of_unlike_sites_e": {"La1": 1.15, "La2": 1.04}, "mean_basin_volumes_Å3": {"La": 28.8, "Sn": 39.0, "Sb": 45.8}}, "ground_state": {"method": "r²SCAN", "program": "our DFT code", "energy_above_hull_meV_per_atom": 40, "magnetic_order": "ferromagnetic"}, "run_times": {"this_property": ["Our DFT code, r²SCAN single point with Bader charges (16 atoms, 200 k-points, spin-polarised): 64 s on 16 vCPUs (AMD EPYC)."]}}